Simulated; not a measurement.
{"series": "Selective deposition: SiH₂I₂ [diiodosilane] on a layer of each inhibitor on bare TiN(100)", "what_changes": "the inhibitor", "about": "These values are gathered from the members' own records, and the series may have further members that aren't given here. A pair of members is compared in the methods that have both. The methods disagree on it if two put it in opposite orders, each by more than any stated margin, and it's otherwise too close to tell if one is within that margin. Signs are counted likewise. A percentage is null where the mean size is within the margin. Agreement between methods doesn't show that they're right.", "quantities": [{"quantity": "the whole precursor's adsorption energy on the full layer, in eV", "methods_and_checks": ["Plane-wave PAW DFT on slabs in the DFT code. Learned potentials proposed the structures, r²SCAN+rVV10 converged them, and any other method is a single point on those. Energies have no zero-point terms. Each member has the fastest of its searched reactions, by transition-state theory at 250 °C and 10 Pa, so the sort can change along the series. A product can fall back until its by-product leaves, or until a further step uses it up, which is assumed to take a second. An H atom that splits off an arriving molecule on a metal is assumed not to return. The layer is one packing in a small periodic cell, on an ideal slab, and a missing molecule repeats in every cell. A real layer has a range of gaps, and boundaries and dirt, and can spread aside to make room. A co-reactant can also change it, as by hydrolysing a silane's remaining ligands. So these numbers don't say whether a real film grows. No barrier in a layer has been checked against a measurement. Forty cases on layers were searched again, from another seed and with twice the effort. In r²SCAN+rVV10, 76 bound states moved by 0.06 eV on average (5% of the binding), and three were lower by 0.2 to 0.9 eV. 126 reactions' tops moved by 0.15 eV (13% of their mean distance from the gas's level): 12 were lower by 0.2 to 1.3 eV, and 14 higher by 0.2 to 1.0. So the fastest rate at 250 °C moved over a hundredfold on 17 of 75 faces. Both searches share their potentials and their rules for sites, and can miss the same path. These are calculated steps on ideal slabs, and no forecast of whether or where a film grows, even where the methods agree. A rule that we built on such steps called 22 of 50 published cases of selective deposition rightly (44%), where always saying “no selectivity” gets 25."], "members": [{"member": "BuSH [butanethiol]", "r²SCAN+rVV10": -0.29, "rev-vdW-DF2": -0.26, "optB88-vdW": -0.4}, {"member": "aniline", "r²SCAN+rVV10": -0.36, "rev-vdW-DF2": -0.32, "optB88-vdW": -0.46}], "agreement": {"margin": 0.1, "all methods": {"on_each_member's_sign": {"agree": 2, "disagree": 0}, "on_each_pair's_order": {"agree": 0, "disagree": 0, "too_close_to_tell": 1}}, "rev-vdW-DF2 against r²SCAN+rVV10": {"on_each_member's_sign": {"agree": 2, "disagree": 0}, "on_each_pair's_order": {"agree": 0, "disagree": 0, "too_close_to_tell": 1}, "mean_difference": 0.035, "mean_absolute_difference_as_percent_of_the_mean_size": 10.8, "mean_absolute_difference_in_changes_between_members_as_percent_of_their_mean_size": null}, "optB88-vdW against r²SCAN+rVV10": {"on_each_member's_sign": {"agree": 2, "disagree": 0}, "on_each_pair's_order": {"agree": 0, "disagree": 0, "too_close_to_tell": 1}, "mean_difference": -0.105, "mean_absolute_difference_as_percent_of_the_mean_size": 32.3, "mean_absolute_difference_in_changes_between_members_as_percent_of_their_mean_size": null}}}, {"quantity": "the energy of the fastest reaction's top on the full layer, from the reactants, in eV", "methods_and_checks": ["Plane-wave PAW DFT on slabs in the DFT code. Learned potentials proposed the structures, r²SCAN+rVV10 converged them, and any other method is a single point on those. Energies have no zero-point terms. Each member has the fastest of its searched reactions, by transition-state theory at 250 °C and 10 Pa, so the sort can change along the series. A product can fall back until its by-product leaves, or until a further step uses it up, which is assumed to take a second. An H atom that splits off an arriving molecule on a metal is assumed not to return. The layer is one packing in a small periodic cell, on an ideal slab, and a missing molecule repeats in every cell. A real layer has a range of gaps, and boundaries and dirt, and can spread aside to make room. A co-reactant can also change it, as by hydrolysing a silane's remaining ligands. So these numbers don't say whether a real film grows. No barrier in a layer has been checked against a measurement. Forty cases on layers were searched again, from another seed and with twice the effort. In r²SCAN+rVV10, 76 bound states moved by 0.06 eV on average (5% of the binding), and three were lower by 0.2 to 0.9 eV. 126 reactions' tops moved by 0.15 eV (13% of their mean distance from the gas's level): 12 were lower by 0.2 to 1.3 eV, and 14 higher by 0.2 to 1.0. So the fastest rate at 250 °C moved over a hundredfold on 17 of 75 faces. Both searches share their potentials and their rules for sites, and can miss the same path. These are calculated steps on ideal slabs, and no forecast of whether or where a film grows, even where the methods agree. A rule that we built on such steps called 22 of 50 published cases of selective deposition rightly (44%), where always saying “no selectivity” gets 25."], "members": [{"member": "BuSH [butanethiol]", "note": "[C₄H₉S]* + SiH₂I₂ → I* + [C₄H₉S]SiH₂I, where the inhibitor's group is in square brackets. Somewhere on its path other bonds changed too, or an inhibitor was pushed up.", "r²SCAN+rVV10": 1.52, "rev-vdW-DF2": 1.66, "optB88-vdW": 1.37}, {"member": "aniline", "note": "SiH₂I₂ → SiH₂I* + I*. Its top is a constrained structure, and no saddle.", "r²SCAN+rVV10": 0.81, "rev-vdW-DF2": 0.91, "optB88-vdW": 0.71}], "agreement": {"margin": 0.1, "all methods": {"on_each_member's_sign": {"agree": 2, "disagree": 0}, "on_each_pair's_order": {"agree": 1, "disagree": 0}}, "rev-vdW-DF2 against r²SCAN+rVV10": {"on_each_member's_sign": {"agree": 2, "disagree": 0}, "on_each_pair's_order": {"agree": 1, "disagree": 0}, "mean_difference": 0.12, "mean_absolute_difference_as_percent_of_the_mean_size": 10.3, "mean_absolute_difference_in_changes_between_members_as_percent_of_their_mean_size": 5.6}, "optB88-vdW against r²SCAN+rVV10": {"on_each_member's_sign": {"agree": 2, "disagree": 0}, "on_each_pair's_order": {"agree": 1, "disagree": 0}, "mean_difference": -0.125, "mean_absolute_difference_as_percent_of_the_mean_size": 10.7, "mean_absolute_difference_in_changes_between_members_as_percent_of_their_mean_size": 7.0}}}, {"quantity": "the whole precursor's adsorption energy on the layer with one molecule missing, in eV", "methods_and_checks": ["Plane-wave PAW DFT on slabs in the DFT code. Learned potentials proposed the structures, r²SCAN+rVV10 converged them, and any other method is a single point on those. Energies have no zero-point terms. Each member has the fastest of its searched reactions, by transition-state theory at 250 °C and 10 Pa, so the sort can change along the series. A product can fall back until its by-product leaves, or until a further step uses it up, which is assumed to take a second. An H atom that splits off an arriving molecule on a metal is assumed not to return. The layer is one packing in a small periodic cell, on an ideal slab, and a missing molecule repeats in every cell. A real layer has a range of gaps, and boundaries and dirt, and can spread aside to make room. A co-reactant can also change it, as by hydrolysing a silane's remaining ligands. So these numbers don't say whether a real film grows. No barrier in a layer has been checked against a measurement. Forty cases on layers were searched again, from another seed and with twice the effort. In r²SCAN+rVV10, 76 bound states moved by 0.06 eV on average (5% of the binding), and three were lower by 0.2 to 0.9 eV. 126 reactions' tops moved by 0.15 eV (13% of their mean distance from the gas's level): 12 were lower by 0.2 to 1.3 eV, and 14 higher by 0.2 to 1.0. So the fastest rate at 250 °C moved over a hundredfold on 17 of 75 faces. Both searches share their potentials and their rules for sites, and can miss the same path. These are calculated steps on ideal slabs, and no forecast of whether or where a film grows, even where the methods agree. A rule that we built on such steps called 22 of 50 published cases of selective deposition rightly (44%), where always saying “no selectivity” gets 25."], "members": [{"member": "BuSH [butanethiol]", "r²SCAN+rVV10": -0.41, "rev-vdW-DF2": -0.38, "optB88-vdW": -0.55}, {"member": "aniline", "r²SCAN+rVV10": -0.77, "rev-vdW-DF2": -0.69, "optB88-vdW": -0.9}], "agreement": {"margin": 0.1, "all methods": {"on_each_member's_sign": {"agree": 2, "disagree": 0}, "on_each_pair's_order": {"agree": 1, "disagree": 0}}, "rev-vdW-DF2 against r²SCAN+rVV10": {"on_each_member's_sign": {"agree": 2, "disagree": 0}, "on_each_pair's_order": {"agree": 1, "disagree": 0}, "mean_difference": 0.055, "mean_absolute_difference_as_percent_of_the_mean_size": 9.3, "mean_absolute_difference_in_changes_between_members_as_percent_of_their_mean_size": 13.9}, "optB88-vdW against r²SCAN+rVV10": {"on_each_member's_sign": {"agree": 2, "disagree": 0}, "on_each_pair's_order": {"agree": 1, "disagree": 0}, "mean_difference": -0.135, "mean_absolute_difference_as_percent_of_the_mean_size": 22.9, "mean_absolute_difference_in_changes_between_members_as_percent_of_their_mean_size": 2.8}}}, {"quantity": "the energy of the fastest reaction's top on the layer with one molecule missing, from the reactants, in eV", "methods_and_checks": ["Plane-wave PAW DFT on slabs in the DFT code. Learned potentials proposed the structures, r²SCAN+rVV10 converged them, and any other method is a single point on those. Energies have no zero-point terms. Each member has the fastest of its searched reactions, by transition-state theory at 250 °C and 10 Pa, so the sort can change along the series. A product can fall back until its by-product leaves, or until a further step uses it up, which is assumed to take a second. An H atom that splits off an arriving molecule on a metal is assumed not to return. The layer is one packing in a small periodic cell, on an ideal slab, and a missing molecule repeats in every cell. A real layer has a range of gaps, and boundaries and dirt, and can spread aside to make room. A co-reactant can also change it, as by hydrolysing a silane's remaining ligands. So these numbers don't say whether a real film grows. No barrier in a layer has been checked against a measurement. Forty cases on layers were searched again, from another seed and with twice the effort. In r²SCAN+rVV10, 76 bound states moved by 0.06 eV on average (5% of the binding), and three were lower by 0.2 to 0.9 eV. 126 reactions' tops moved by 0.15 eV (13% of their mean distance from the gas's level): 12 were lower by 0.2 to 1.3 eV, and 14 higher by 0.2 to 1.0. So the fastest rate at 250 °C moved over a hundredfold on 17 of 75 faces. Both searches share their potentials and their rules for sites, and can miss the same path. These are calculated steps on ideal slabs, and no forecast of whether or where a film grows, even where the methods agree. A rule that we built on such steps called 22 of 50 published cases of selective deposition rightly (44%), where always saying “no selectivity” gets 25."], "members": [{"member": "BuSH [butanethiol]", "note": "SiH₂I₂ → SiH₂I* + I*. Its top is a constrained structure, and no saddle.", "r²SCAN+rVV10": -0.03, "rev-vdW-DF2": 0.03, "optB88-vdW": -0.11}, {"member": "aniline", "note": "SiH₂I₂ → SiH₂I* + I*.", "rev-vdW-DF2": -0.34, "optB88-vdW": -0.49}]}]}